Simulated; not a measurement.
{"material": "Pbca PdS₂(001) on Ibam SiSe₂(010)", "family": "junctions of semiconductors and insulators", "design": {"substrate": "SiSe2", "film": "PdS2", "fit": 1}, "method": "One abrupt interface between two stoichiometric slabs in vacuum, at 0 K, with the film strained to the substrate. Indices are on the axes of each space group's standard setting. Each crystal was relaxed beforehand in r²SCAN+rVV10 in VASP. The learned potential PET-MAD ranked its faces and endings, and with D3 chose the arrangement, and but for magnetic metals and some other magnets set the film's thinning and inner displacements and each slab's far face, which DFT holds as they are. r²SCAN+rVV10 in our DFT code (PAW, 480 eV, dipole correction) relaxed up to 6 Å on each side of the interface, and the same atoms of each slab alone, for up to three pairs of endings. The values are those of the pair with the highest work of separation less the cost of its two cuts, which is the potential's less what the bare slabs gain in DFT. Band edges are those of the unstrained bulk crystals in HSE06, plus any spin–orbit shift from r²SCAN in VASP, lined up by the atoms' potentials in each slab's middle, and followed to the interface along any field there.", "check_against_measurements": {"summary": "The valence offsets were compared with published measurements on 103 pairs, whatever face was measured, and the conduction offsets on 40, many of them derived from measured gaps. They were 0.91 and 0.93 eV off (root mean square). Half of the valence offsets were within 0.38 eV, but 19 missed by over 1 eV, and the worst by 3.9 eV. Sorted afterwards, those with a face that is said to be made neutral by a partly filled plane, or with a warning of a field, did no better than predicting no change, and those with a gap of over 6 eV were about 1.2 eV off. The work and the dipole are unchecked. About a fifth of the library was added after this comparison: most of its magnets, ordered alloys and semimetals, every crystal of over 24 atoms, and those with Pr, Nd or a noble gas.", "properties": {"valence offset": {"bar": "missed, with a mean error in a change of 0.92 eV, against a bar of 0.35 and 1.76 for predicting no change", "least_change_taken_as_resolved": "0.95 eV"}, "conduction offset": {"bar": "missed, with a mean error in a change of 0.70 eV, against a bar of 0.35 and 1.42 for predicting no change", "least_change_taken_as_resolved": "0.95 eV"}}}, "known_limit": "Our DFT code often warns that a k-mesh, which is shifted off Γ, lacks the crystal's symmetry. For 107 bulk crystals with that warning, the HSE06 gaps were within 0.1 eV of VASP's. Its effect on the slabs is untested.", "warnings": ["Nothing tests how far the two crystals would react in time, or whether this interface could be grown. Other faces, endings or oxygen contents can give very different values."], "substrate": {"formula": "SiSe2", "space_group": "Ibam", "lattice_lengths_A": [6.008, 9.642, 5.851], "face": "(010)", "cells_in_the_ending": 1, "outer_planes_before_relaxing": "Se₂, Si₂ at 1.2 Å, Se₂ at 2.4 Å", "on_the_relaxed_bare_face": "each element's outermost atom lies at a depth of 0.0 Å for Se and 1.2 Å for Si", "hse06_gap_eV": 2.66, "r2scan_rvv10_gap_without_spin_orbit_coupling_eV": 2.04, "spin_orbit_coupling_included": true, "bare_ionisation_energy_eV": 6.21, "bare_electron_affinity_eV": 3.56}, "film": {"formula": "PdS2", "space_group": "Pbca", "lattice_lengths_A": [5.48, 5.559, 7.543], "face": "(001)", "cells_in_the_ending": 1, "outer_planes_before_relaxing": "S₂, Pd₂ at 0.6 Å, S₂ at 1.2 Å", "on_the_relaxed_bare_face": "each element's outermost atom lies at a depth of 0.0 Å for S and 0.7 Å for Pd", "note": "The lattice lengths are the unstrained crystal's, and the bare levels the strained film's.", "hse06_gap_eV": 0.91, "r2scan_rvv10_gap_without_spin_orbit_coupling_eV": 0.12, "spin_orbit_coupling_included": true, "bare_ionisation_energy_eV": 5.18, "bare_electron_affinity_eV": 4.28}, "fit": "5 cells of PdS₂(001) on 4 of SiSe₂(010), with [2-10] along [001], in 140.6 Å² and 276 atoms; the film is strained by −2.9% and −4.9% in the plane and +7.7% along its normal", "values": {"valence_offset_eV": 1.11, "conduction_offset_eV": -0.64, "work_of_separation_J_per_m2": 0.22, "shortest_distance_across_A": 3.38, "interface_dipole_eV": 0.08, "alignment": "straddling (type I), with the lower conduction edge in PdS₂ and the higher valence edge in PdS₂"}, "standard_errors": {}, "definitions": {"valence_offset_eV": "The film's valence edge less the substrate's.", "conduction_offset_eV": "The film's conduction edge less the substrate's.", "work_of_separation_J_per_m2": "The energy to part the interface into two relaxed slabs, with the film still strained.", "shortest_distance_across_A": "The shortest distance between an atom of the substrate and one of the film.", "interface_dipole_eV": "How far joining raises the film's levels against the substrate's, from where a common vacuum level puts them."}, "search": ["the learned potential PET-MAD, with D3's dispersion, relaxed 32 placings, and has a work of separation of 0.22 J/m² for this one", "SiSe₂ ends, before relaxing and in one cell of its face, in Se₂, Si₂ at 1.2 Å, Se₂ at 2.4 Å", "PdS₂ ends, before relaxing and in one cell of its face, in S₂, Pd₂ at 0.6 Å, S₂ at 1.2 Å"], "other_endings": [], "bonding": "shortest distance across 3.38 Å (S–Se, the film's atom first); contacts within 1.17 times their covalent radii and 0.7 Å of both atoms' shortest: none", "structure": {"cell_A": [[11.702, 0.0, 0.0], [0.0, 12.015, 0.0], [0.0, 0.0, 56.0]], "symbols": "Se Se Si Si Se Se Se Se Si Si Se Se Se Se Si Si Se Se Se Se Si Si Se Se Se Se Si Si Se Se Se Se Si Si Se Se Se Se Si Si Se Se Se Se Si Si Se Se Se Se Si Si Se Se Se Se Si Si Se Se Se Se Si Si Se Se Se Se Si Si Se Se Se Se Si Si Se Se Se Se Si Si Se Se Se Se Si Si Se Se Se Se Si Si Se Se S S Pd Pd S S S S Pd Pd S S S S Pd Pd S S S S Pd Pd S S S S Pd Pd S S S S Pd Pd S S S S Pd Pd S S S S Pd Pd S S S S Pd Pd S S S S Pd Pd S S S S Pd Pd S S S S Pd Pd S S S S Pd Pd S S S S Pd Pd S S S S Pd Pd S S S S Pd Pd S S S S Pd Pd S S S S Pd Pd S S S S Pd Pd S S S S Pd Pd S S S S Pd Pd S S S S Pd Pd S S S S Pd Pd S S S S Pd Pd S S S S Pd Pd S S S S Pd Pd S S S S Pd Pd S S S S Pd Pd S S S S Pd Pd S S S S Pd Pd S S", "substrate_atoms": 96, "positions_from_the_learned_potential_A": [[11.7, 4.27, 7.11], [2.92, 1.77, 7.1], [4.39, 3.01, 8.33], [1.46, 3.01, 8.32], [11.7, 1.74, 9.53], [2.92, 4.28, 9.54], [2.93, 1.28, 11.99], [0.0, 4.73, 11.99], [1.46, 0.0, 13.19], [4.39, 0.0, 13.19], [2.93, 4.73, 14.38], [0.0, 1.28, 14.38], [0.0, 4.29, 16.81], [2.93, 1.72, 16.81], [4.39, 3.0, 18.01], [1.46, 3.0, 18.01], [0.0, 1.72, 19.2], [2.93, 4.29, 19.2], [3.17, 1.4, 21.88], [11.48, 4.68, 21.73], [1.73, 0.01, 22.98], [4.66, 0.03, 22.94], [2.65, 4.93, 24.22], [0.18, 1.09, 24.26], [11.7, 10.27, 7.11], [2.92, 7.78, 7.1], [4.39, 9.02, 8.33], [1.46, 9.02, 8.32], [11.7, 7.75, 9.53], [2.92, 10.29, 9.54], [2.93, 7.29, 11.99], [0.0, 10.73, 11.99], [1.46, 6.01, 13.19], [4.39, 6.01, 13.19], [2.93, 10.73, 14.38], [0.0, 7.29, 14.38], [0.0, 10.29, 16.81], [2.93, 7.73, 16.81], [4.39, 9.01, 18.01], [1.46, 9.01, 18.01], [0.0, 7.73, 19.2], [2.93, 10.29, 19.2], [2.71, 7.25, 21.61], [0.35, 10.79, 21.65], [1.22, 6.06, 22.85], [4.14, 6.05, 22.92], [3.22, 10.74, 24.13], [11.43, 7.42, 23.9], [5.85, 4.27, 7.11], [8.78, 1.77, 7.1], [10.24, 3.01, 8.33], [7.31, 3.01, 8.32], [5.85, 1.74, 9.53], [8.77, 4.28, 9.54], [8.78, 1.28, 11.99], [5.85, 4.73, 11.99], [7.31, 0.0, 13.19], [10.24, 0.0, 13.19], [8.78, 4.73, 14.38], [5.85, 1.28, 14.38], [5.85, 4.29, 16.81], [8.78, 1.72, 16.81], [10.24, 3.0, 18.01], [7.31, 3.0, 18.01], [5.85, 1.72, 19.2], [8.78, 4.29, 19.2], [9.06, 1.24, 21.72], [5.59, 4.69, 21.8], [7.58, 11.93, 22.83], [10.5, 11.92, 22.88], [8.55, 4.86, 24.16], [6.21, 1.15, 24.18], [5.85, 10.27, 7.11], [8.78, 7.78, 7.1], [10.24, 9.02, 8.33], [7.31, 9.02, 8.32], [5.85, 7.75, 9.53], [8.77, 10.29, 9.54], [8.78, 7.29, 11.99], [5.85, 10.73, 11.99], [7.31, 6.01, 13.19], [10.24, 6.01, 13.19], [8.78, 10.73, 14.38], [5.85, 7.29, 14.38], [5.85, 10.29, 16.81], [8.78, 7.73, 16.81], [10.24, 9.01, 18.01], [7.31, 9.01, 18.01], [5.85, 7.73, 19.2], [8.78, 10.29, 19.2], [8.51, 7.21, 21.56], [6.03, 10.8, 21.6], [7.07, 6.04, 22.89], [9.99, 6.03, 22.83], [9.02, 10.53, 23.9], [5.62, 7.38, 24.03], [6.93, 4.13, 48.9], [7.21, 0.98, 48.9], [6.73, 10.87, 48.17], [10.25, 0.05, 48.17], [8.87, 10.39, 47.47], [8.61, 1.52, 47.47], [6.57, 11.65, 44.84], [6.3, 2.78, 44.83], [9.12, 9.72, 44.12], [7.95, 1.31, 44.13], [9.32, 2.98, 43.41], [9.58, 11.85, 43.41], [6.98, 4.18, 40.78], [7.24, 1.04, 40.77], [6.77, 10.92, 40.06], [10.28, 0.11, 40.06], [8.91, 10.45, 39.35], [8.65, 1.58, 39.35], [6.57, 11.65, 36.72], [6.31, 2.78, 36.71], [9.12, 9.72, 36.0], [7.95, 1.31, 36.01], [9.32, 2.98, 35.29], [9.58, 11.85, 35.29], [6.98, 4.18, 32.66], [7.24, 1.04, 32.65], [6.77, 10.92, 31.94], [10.28, 0.11, 31.94], [8.91, 10.45, 31.23], [8.64, 1.58, 31.22], [6.57, 11.6, 28.54], [6.31, 2.74, 28.56], [9.08, 9.68, 27.88], [7.93, 1.26, 27.81], [9.31, 2.93, 27.09], [9.59, 11.79, 27.14], [9.27, 8.93, 48.9], [9.55, 5.78, 48.9], [9.07, 3.66, 48.17], [0.89, 4.86, 48.17], [11.21, 3.18, 47.47], [10.95, 6.33, 47.47], [8.91, 4.44, 44.84], [8.64, 7.59, 44.83], [11.46, 2.51, 44.12], [10.29, 6.11, 44.13], [11.66, 7.79, 43.41], [0.22, 4.64, 43.41], [9.32, 8.99, 40.78], [9.58, 5.84, 40.77], [9.12, 3.71, 40.06], [0.92, 4.91, 40.06], [11.25, 3.24, 39.35], [10.99, 6.38, 39.35], [8.91, 4.44, 36.72], [8.65, 7.59, 36.71], [11.46, 2.51, 36.0], [10.29, 6.11, 36.01], [11.66, 7.79, 35.29], [0.22, 4.64, 35.29], [9.32, 8.99, 32.66], [9.58, 5.84, 32.65], [9.11, 3.71, 31.93], [0.92, 4.91, 31.93], [11.25, 3.24, 31.22], [10.98, 6.39, 31.23], [8.9, 4.38, 28.53], [8.61, 7.54, 28.58], [11.43, 2.48, 27.87], [10.27, 6.08, 27.88], [11.64, 7.79, 27.25], [0.21, 4.61, 27.15], [11.61, 1.73, 48.9], [0.19, 10.59, 48.9], [11.41, 8.46, 48.17], [3.23, 9.66, 48.17], [1.85, 7.99, 47.47], [1.59, 11.14, 47.47], [11.25, 9.24, 44.84], [10.98, 0.38, 44.83], [2.1, 7.32, 44.12], [0.92, 10.92, 44.13], [2.3, 0.58, 43.41], [2.56, 9.45, 43.41], [11.66, 1.78, 40.78], [0.22, 10.65, 40.77], [11.46, 8.52, 40.06], [3.26, 9.72, 40.06], [1.89, 8.04, 39.35], [1.63, 11.19, 39.35], [11.25, 9.24, 36.72], [10.99, 0.38, 36.71], [2.1, 7.32, 36.0], [0.92, 10.92, 36.01], [2.3, 0.58, 35.29], [2.56, 9.45, 35.29], [11.66, 1.78, 32.66], [0.22, 10.65, 32.65], [11.45, 8.52, 31.94], [3.26, 9.72, 31.94], [1.89, 8.04, 31.23], [1.62, 11.19, 31.23], [11.2, 9.23, 28.69], [10.94, 0.36, 28.6], [2.06, 7.28, 27.98], [0.9, 10.88, 27.97], [2.26, 0.53, 27.21], [2.53, 9.4, 27.28], [2.25, 6.53, 48.9], [2.53, 3.38, 48.9], [2.05, 1.25, 48.17], [5.57, 2.45, 48.17], [4.19, 0.78, 47.47], [3.93, 3.93, 47.47], [1.89, 2.03, 44.84], [1.62, 5.19, 44.83], [4.44, 0.11, 44.12], [3.26, 3.71, 44.13], [4.64, 5.39, 43.41], [4.9, 2.24, 43.41], [2.3, 6.59, 40.78], [2.56, 3.44, 40.77], [2.09, 1.31, 40.06], [5.6, 2.51, 40.06], [4.23, 0.83, 39.35], [3.97, 3.98, 39.35], [1.89, 2.03, 36.72], [1.63, 5.18, 36.71], [4.44, 0.11, 36.0], [3.26, 3.71, 36.01], [4.64, 5.39, 35.29], [4.9, 2.24, 35.29], [2.3, 6.59, 32.66], [2.56, 3.44, 32.65], [2.09, 1.31, 31.94], [5.61, 2.51, 31.93], [4.23, 0.83, 31.22], [3.96, 3.98, 31.23], [1.85, 1.99, 28.63], [1.58, 5.13, 28.62], [4.41, 0.07, 27.9], [3.23, 3.67, 27.94], [4.59, 5.34, 27.19], [4.85, 2.2, 27.19], [4.59, 11.34, 48.9], [4.87, 8.19, 48.9], [4.39, 6.06, 48.17], [7.91, 7.26, 48.17], [6.53, 5.59, 47.47], [6.27, 8.73, 47.47], [4.23, 6.84, 44.84], [3.96, 9.99, 44.83], [6.78, 4.91, 44.12], [5.61, 8.52, 44.13], [6.98, 10.19, 43.41], [7.24, 7.05, 43.41], [4.64, 11.39, 40.78], [4.9, 8.25, 40.77], [4.43, 6.12, 40.06], [7.94, 7.32, 40.06], [6.57, 5.64, 39.35], [6.31, 8.79, 39.35], [4.23, 6.84, 36.72], [3.97, 9.99, 36.71], [6.78, 4.91, 36.0], [5.61, 8.52, 36.01], [6.98, 10.19, 35.29], [7.24, 7.05, 35.29], [4.64, 11.39, 32.66], [4.9, 8.25, 32.65], [4.43, 6.12, 31.93], [7.95, 7.32, 31.93], [6.58, 5.64, 31.22], [6.3, 8.79, 31.23], [4.23, 6.8, 28.63], [3.98, 9.95, 28.64], [6.75, 4.87, 27.84], [5.59, 8.47, 27.88], [6.95, 10.14, 27.1], [7.23, 7.0, 27.12]], "relaxed_positions_A": [[11.7, 4.27, 7.11], [2.92, 1.77, 7.1], [4.39, 3.01, 8.33], [1.46, 3.01, 8.32], [11.7, 1.74, 9.53], [2.92, 4.28, 9.54], [2.93, 1.28, 11.99], [0.0, 4.73, 11.99], [1.46, 0.0, 13.19], [4.39, 0.0, 13.19], [2.93, 4.73, 14.38], [0.0, 1.28, 14.38], [0.0, 4.29, 16.81], [2.93, 1.72, 16.81], [4.39, 3.0, 18.01], [1.46, 3.0, 18.01], [0.0, 1.72, 19.2], [2.93, 4.29, 19.2], [3.17, 1.4, 21.88], [11.48, 4.68, 21.73], [1.72, 0.01, 22.98], [4.65, 0.03, 22.94], [2.64, 4.95, 24.23], [0.17, 1.08, 24.27], [11.7, 10.27, 7.11], [2.92, 7.78, 7.1], [4.39, 9.02, 8.33], [1.46, 9.02, 8.32], [11.7, 7.75, 9.53], [2.92, 10.29, 9.54], [2.93, 7.29, 11.99], [0.0, 10.73, 11.99], [1.46, 6.01, 13.19], [4.39, 6.01, 13.19], [2.93, 10.73, 14.38], [0.0, 7.29, 14.38], [0.0, 10.29, 16.81], [2.93, 7.73, 16.81], [4.39, 9.01, 18.01], [1.46, 9.01, 18.01], [0.0, 7.73, 19.2], [2.93, 10.29, 19.2], [2.72, 7.26, 21.6], [0.34, 10.78, 21.65], [1.22, 6.07, 22.84], [4.14, 6.06, 22.92], [3.21, 10.74, 24.14], [11.44, 7.42, 23.9], [5.85, 4.27, 7.11], [8.78, 1.77, 7.1], [10.24, 3.01, 8.33], [7.31, 3.01, 8.32], [5.85, 1.74, 9.53], [8.77, 4.28, 9.54], [8.78, 1.28, 11.99], [5.85, 4.73, 11.99], [7.31, 0.0, 13.19], [10.24, 0.0, 13.19], [8.78, 4.73, 14.38], [5.85, 1.28, 14.38], [5.85, 4.29, 16.81], [8.78, 1.72, 16.81], [10.24, 3.0, 18.01], [7.31, 3.0, 18.01], [5.85, 1.72, 19.2], [8.78, 4.29, 19.2], [9.05, 1.25, 21.72], [5.59, 4.68, 21.81], [7.57, 11.92, 22.83], [10.5, 11.92, 22.87], [8.56, 4.87, 24.16], [6.22, 1.12, 24.2], [5.85, 10.27, 7.11], [8.78, 7.78, 7.1], [10.24, 9.02, 8.33], [7.31, 9.02, 8.32], [5.85, 7.75, 9.53], [8.77, 10.29, 9.54], [8.78, 7.29, 11.99], [5.85, 10.73, 11.99], [7.31, 6.01, 13.19], [10.24, 6.01, 13.19], [8.78, 10.73, 14.38], [5.85, 7.29, 14.38], [5.85, 10.29, 16.81], [8.78, 7.73, 16.81], [10.24, 9.01, 18.01], [7.31, 9.01, 18.01], [5.85, 7.73, 19.2], [8.78, 10.29, 19.2], [8.51, 7.22, 21.56], [6.02, 10.79, 21.6], [7.07, 6.04, 22.89], [10.0, 6.03, 22.82], [9.02, 10.52, 23.89], [5.63, 7.38, 24.04], [6.93, 4.12, 48.88], [7.2, 0.97, 48.88], [6.73, 10.86, 48.15], [10.24, 0.04, 48.15], [8.87, 10.38, 47.45], [8.6, 1.52, 47.45], [6.57, 11.64, 44.82], [6.3, 2.77, 44.81], [9.11, 9.71, 44.1], [7.94, 1.3, 44.11], [9.32, 2.97, 43.39], [9.57, 11.84, 43.39], [6.97, 4.18, 40.76], [7.23, 1.03, 40.75], [6.77, 10.91, 40.04], [10.28, 0.1, 40.04], [8.91, 10.44, 39.33], [8.64, 1.57, 39.33], [6.57, 11.64, 36.7], [6.3, 2.77, 36.69], [9.11, 9.71, 35.98], [7.94, 1.3, 35.98], [9.32, 2.97, 35.26], [9.57, 11.84, 35.27], [6.97, 4.18, 32.64], [7.23, 1.03, 32.63], [6.77, 10.91, 31.92], [10.28, 0.1, 31.92], [8.91, 10.44, 31.2], [8.64, 1.58, 31.2], [6.58, 11.61, 28.53], [6.31, 2.74, 28.55], [9.09, 9.68, 27.89], [7.94, 1.26, 27.81], [9.31, 2.93, 27.08], [9.6, 11.79, 27.13], [9.27, 8.93, 48.88], [9.54, 5.78, 48.88], [9.07, 3.65, 48.15], [0.88, 4.85, 48.15], [11.21, 3.18, 47.45], [10.95, 6.32, 47.45], [8.91, 4.43, 44.82], [8.64, 7.58, 44.81], [11.45, 2.5, 44.1], [10.28, 6.11, 44.11], [11.66, 7.78, 43.39], [0.21, 4.64, 43.39], [9.31, 8.98, 40.76], [9.58, 5.84, 40.75], [9.11, 3.7, 40.04], [0.92, 4.91, 40.04], [11.25, 3.23, 39.33], [10.98, 6.38, 39.33], [8.91, 4.43, 36.7], [8.64, 7.58, 36.69], [11.45, 2.5, 35.98], [10.28, 6.11, 35.98], [11.66, 7.78, 35.26], [0.21, 4.64, 35.27], [9.31, 8.98, 32.64], [9.58, 5.84, 32.63], [9.11, 3.7, 31.92], [0.92, 4.91, 31.92], [11.25, 3.23, 31.2], [10.98, 6.38, 31.21], [8.9, 4.38, 28.52], [8.61, 7.54, 28.58], [11.43, 2.48, 27.87], [10.27, 6.08, 27.88], [11.64, 7.79, 27.26], [0.22, 4.61, 27.14], [11.61, 1.72, 48.88], [0.18, 10.58, 48.88], [11.41, 8.46, 48.15], [3.22, 9.65, 48.15], [1.85, 7.98, 47.45], [1.58, 11.13, 47.45], [11.25, 9.24, 44.82], [10.98, 0.37, 44.81], [2.09, 7.31, 44.1], [0.92, 10.91, 44.11], [2.29, 0.57, 43.39], [2.55, 9.44, 43.39], [11.65, 1.77, 40.76], [0.21, 10.64, 40.75], [11.45, 8.51, 40.04], [3.26, 9.71, 40.04], [1.88, 8.04, 39.33], [1.62, 11.18, 39.33], [11.25, 9.24, 36.7], [10.98, 0.37, 36.69], [2.09, 7.31, 35.98], [0.92, 10.91, 35.98], [2.29, 0.57, 35.26], [2.55, 9.44, 35.27], [11.65, 1.77, 32.64], [0.21, 10.64, 32.63], [11.45, 8.51, 31.92], [3.26, 9.71, 31.92], [1.89, 8.04, 31.2], [1.62, 11.19, 31.21], [11.2, 9.23, 28.7], [10.94, 0.37, 28.61], [2.07, 7.28, 27.99], [0.9, 10.89, 27.98], [2.27, 0.53, 27.2], [2.52, 9.39, 27.27], [2.25, 6.52, 48.88], [2.52, 3.37, 48.88], [2.05, 1.25, 48.15], [5.56, 2.44, 48.15], [4.19, 0.77, 47.45], [3.92, 3.92, 47.45], [1.89, 2.03, 44.82], [1.62, 5.18, 44.81], [4.43, 0.1, 44.1], [3.26, 3.7, 44.11], [4.63, 5.38, 43.39], [4.89, 2.23, 43.39], [2.29, 6.58, 40.76], [2.55, 3.43, 40.75], [2.09, 1.3, 40.04], [5.6, 2.5, 40.04], [4.23, 0.83, 39.33], [3.96, 3.97, 39.33], [1.89, 2.03, 36.7], [1.62, 5.18, 36.69], [4.43, 0.1, 35.98], [3.26, 3.7, 35.98], [4.63, 5.38, 35.26], [4.89, 2.23, 35.27], [2.29, 6.58, 32.64], [2.55, 3.43, 32.63], [2.09, 1.3, 31.92], [5.6, 2.5, 31.92], [4.23, 0.83, 31.2], [3.96, 3.98, 31.21], [1.86, 2.0, 28.64], [1.58, 5.14, 28.62], [4.41, 0.07, 27.9], [3.24, 3.67, 27.95], [4.6, 5.34, 27.19], [4.85, 2.2, 27.18], [4.59, 11.33, 48.88], [4.86, 8.18, 48.88], [4.39, 6.05, 48.15], [7.9, 7.25, 48.15], [6.53, 5.58, 47.45], [6.26, 8.73, 47.45], [4.23, 6.83, 44.82], [3.96, 9.98, 44.81], [6.77, 4.91, 44.1], [5.6, 8.51, 44.11], [6.97, 10.18, 43.39], [7.23, 7.04, 43.39], [4.63, 11.39, 40.76], [4.89, 8.24, 40.75], [4.43, 6.11, 40.04], [7.94, 7.31, 40.04], [6.57, 5.63, 39.33], [6.3, 8.78, 39.33], [4.23, 6.83, 36.7], [3.96, 9.98, 36.69], [6.77, 4.91, 35.98], [5.6, 8.51, 35.98], [6.97, 10.18, 35.26], [7.23, 7.04, 35.27], [4.63, 11.39, 32.64], [4.89, 8.24, 32.63], [4.43, 6.11, 31.92], [7.94, 7.31, 31.92], [6.57, 5.63, 31.2], [6.3, 8.79, 31.21], [4.24, 6.8, 28.63], [3.98, 9.96, 28.63], [6.75, 4.88, 27.84], [5.6, 8.48, 27.87], [6.96, 10.14, 27.09], [7.23, 7.01, 27.12]], "largest_force_eV_per_A": 0.016}, "run_times": ["structure search with the learned potential PET-MAD and D3 (276 atoms): 484 s on 16 vCPUs (AMD EPYC).", "r²SCAN+rVV10 potentials and edges of a bulk crystal in our DFT code, 2 runs (6 to 12 atoms): 5 to 6 s each on 16 vCPUs (AMD EPYC).", "HSE06 band edges of a bulk crystal in our DFT code, 2 runs (6 to 12 atoms): 8 to 11 s each on 16 vCPUs (AMD EPYC).", "r²SCAN+rVV10 relaxation of a slab in our DFT code, 3 runs (96 to 276 atoms): 138 to 1,153 s each on 16 vCPUs (Intel Xeon).", "r²SCAN+rVV10 single point of a slab in our DFT code, 3 runs (96 to 276 atoms): 48 to 579 s each on 16 vCPUs (Intel Xeon)."]}